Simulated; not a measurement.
{"series": "Diffusion of Ta in place of Ni, with one Ni vacancy, along grain boundaries of NiAl (CsCl type)", "what_changes": "the boundary", "about": "These values are gathered from the members' own records, and the series may have further members that aren't given here. A pair of members is compared in the methods that have both. The methods disagree on it if two put it in opposite orders, each by more than any stated margin, and it's otherwise too close to tell if one is within that margin. Signs are counted likewise. A percentage is null where the mean size is within the margin. Agreement between methods doesn't show that they're right.", "quantities": [{"quantity": "migration barrier in the easiest direction, in eV", "methods_and_checks": ["r²SCAN forms and saddles in the DFT code, from a learned potential's search, with the other methods as single points on those structures, scaled to their own lattices. They're at 0 K, with one defect in a small periodic cell. Each migration barrier counts from the lowest state in its own cell, so a boundary that binds the mover can have a higher one than the crystal and still carry more. A migration barrier leaves out the cost of forming the defect. Antisites weren't sought beside a guest, while one of the host's own defects stands for any small group that was found with that atom less or more. Too few measurements could be compared to pass or fail our migration barriers in conducting compounds. The mean error of r²SCAN was 1.56 eV for 3 loosely measured activation energies of guests in films of TiN (205% of their size, with all of ours too high). Such measurements disagree widely, and a film may have open gaps between its grains."], "members": [{"member": "Σ3 (112)[1-10] symmetric tilt boundary", "note": "For Ta in place of Ni, with one Ni vacancy, at the boundary: its route along [1-10] passes a form with an atom on another element's site, and such routes weren't sought systematically.", "r²SCAN": 2.85, "PBEsol": 2.75, "RPBE": 2.51}, {"member": "Σ3 (111)[1-10] symmetric tilt boundary", "note": "At the boundary its lowest form is Al on Ni, Ta on Al and an empty site of Ni, which in r²SCAN is 2.66 eV under the lowest listed one with no antisite. For Ta in place of Ni, with one Ni vacancy, at the boundary: its lowest form has an atom on another element's site, and might come apart. Such forms weren't sought systematically, so other cells may have one that was missed. In r²SCAN, at the relaxations' settings, it lies 0.89 eV under the lowest relaxed form with none, from which its barriers would be that much lower. The relaxed hops of its routes don't pass that form, so its barriers assume equilibrium between the forms, and leaving it may take more. For Ta in place of Ni, with one Ni vacancy, at the boundary: its route along [1-10] passes a form with an atom on another element's site, and such routes weren't sought systematically. At the boundary a lone Ni vacancy's lowest route passes through antisites in r²SCAN. Those weren't sought systematically beside the guest, so the guest's barrier may be too high, and its values don't compare with that vacancy's.", "r²SCAN": 2.77, "PBEsol": 2.65, "RPBE": 2.29}, {"member": "Σ5 (310)[001] symmetric tilt boundary", "note": "At the boundary a lone Ni vacancy's lowest route passes through antisites in r²SCAN. Those weren't sought systematically beside the guest, so the guest's barrier may be too high, and its values don't compare with that vacancy's.", "r²SCAN": 2.2, "PBEsol": 2.14, "RPBE": 1.9}], "agreement": {"margin": 0.05, "all methods": {"on_each_member's_sign": {"agree": 3, "disagree": 0}, "on_each_pair's_order": {"agree": 3, "disagree": 0}}, "PBEsol against r²SCAN": {"on_each_member's_sign": {"agree": 3, "disagree": 0}, "on_each_pair's_order": {"agree": 3, "disagree": 0}, "mean_difference": -0.0933, "mean_absolute_difference_as_percent_of_the_mean_size": 3.6, "mean_absolute_difference_in_changes_between_members_as_percent_of_their_mean_size": 9.2}, "RPBE against r²SCAN": {"on_each_member's_sign": {"agree": 3, "disagree": 0}, "on_each_pair's_order": {"agree": 3, "disagree": 0}, "mean_difference": -0.373, "mean_absolute_difference_as_percent_of_the_mean_size": 14.3, "mean_absolute_difference_in_changes_between_members_as_percent_of_their_mean_size": 27.7}}}, {"quantity": "segregation energy of the lowest state, in eV (negative where it's bound)", "methods_and_checks": ["r²SCAN forms and saddles in the DFT code, from a learned potential's search, with the other methods as single points on those structures, scaled to their own lattices. They're at 0 K, with one defect in a small periodic cell. Each migration barrier counts from the lowest state in its own cell, so a boundary that binds the mover can have a higher one than the crystal and still carry more. A migration barrier leaves out the cost of forming the defect. Antisites weren't sought beside a guest, while one of the host's own defects stands for any small group that was found with that atom less or more. Too few measurements could be compared to pass or fail our migration barriers in conducting compounds. The mean error of r²SCAN was 1.56 eV for 3 loosely measured activation energies of guests in films of TiN (205% of their size, with all of ours too high). Such measurements disagree widely, and a film may have open gaps between its grains. "], "members": [{"member": "Σ3 (112)[1-10] symmetric tilt boundary", "note": "For Ta in place of Ni, with one Ni vacancy, at the boundary: its route along [1-10] passes a form with an atom on another element's site, and such routes weren't sought systematically.", "r²SCAN": -0.97, "PBEsol": -0.91, "RPBE": -0.84}, {"member": "Σ3 (111)[1-10] symmetric tilt boundary", "note": "At the boundary its lowest form is Al on Ni, Ta on Al and an empty site of Ni, which in r²SCAN is 2.66 eV under the lowest listed one with no antisite. For Ta in place of Ni, with one Ni vacancy, at the boundary: its lowest form has an atom on another element's site, and might come apart. Such forms weren't sought systematically, so other cells may have one that was missed. In r²SCAN, at the relaxations' settings, it lies 0.89 eV under the lowest relaxed form with none, from which its barriers would be that much lower. The relaxed hops of its routes don't pass that form, so its barriers assume equilibrium between the forms, and leaving it may take more. For Ta in place of Ni, with one Ni vacancy, at the boundary: its route along [1-10] passes a form with an atom on another element's site, and such routes weren't sought systematically. At the boundary a lone Ni vacancy's lowest route passes through antisites in r²SCAN. Those weren't sought systematically beside the guest, so the guest's barrier may be too high, and its values don't compare with that vacancy's.", "r²SCAN": -1.68, "PBEsol": -1.5, "RPBE": -1.33}, {"member": "Σ5 (310)[001] symmetric tilt boundary", "note": "At the boundary a lone Ni vacancy's lowest route passes through antisites in r²SCAN. Those weren't sought systematically beside the guest, so the guest's barrier may be too high, and its values don't compare with that vacancy's.", "r²SCAN": -2.3, "PBEsol": -2.16, "RPBE": -1.85}], "agreement": {"margin": 0.05, "all methods": {"on_each_member's_sign": {"agree": 3, "disagree": 0}, "on_each_pair's_order": {"agree": 3, "disagree": 0}}, "PBEsol against r²SCAN": {"on_each_member's_sign": {"agree": 3, "disagree": 0}, "on_each_pair's_order": {"agree": 3, "disagree": 0}, "mean_difference": 0.127, "mean_absolute_difference_as_percent_of_the_mean_size": 7.7, "mean_absolute_difference_in_changes_between_members_as_percent_of_their_mean_size": 9.0}, "RPBE against r²SCAN": {"on_each_member's_sign": {"agree": 3, "disagree": 0}, "on_each_pair's_order": {"agree": 3, "disagree": 0}, "mean_difference": 0.31, "mean_absolute_difference_as_percent_of_the_mean_size": 18.8, "mean_absolute_difference_in_changes_between_members_as_percent_of_their_mean_size": 24.1}}}, {"quantity": "migration barrier in the easiest direction less the perfect crystal's, in eV", "methods_and_checks": ["r²SCAN forms and saddles in the DFT code, from a learned potential's search, with the other methods as single points on those structures, scaled to their own lattices. They're at 0 K, with one defect in a small periodic cell. Each migration barrier counts from the lowest state in its own cell, so a boundary that binds the mover can have a higher one than the crystal and still carry more. A migration barrier leaves out the cost of forming the defect. Antisites weren't sought beside a guest, while one of the host's own defects stands for any small group that was found with that atom less or more. Too few measurements could be compared to pass or fail our migration barriers in conducting compounds. The mean error of r²SCAN was 1.56 eV for 3 loosely measured activation energies of guests in films of TiN (205% of their size, with all of ours too high). Such measurements disagree widely, and a film may have open gaps between its grains."], "members": [{"member": "Σ3 (112)[1-10] symmetric tilt boundary", "note": "For Ta in place of Ni, with one Ni vacancy, at the boundary: its route along [1-10] passes a form with an atom on another element's site, and such routes weren't sought systematically.", "r²SCAN": 0.09, "PBEsol": 0.12, "RPBE": 0.14}, {"member": "Σ3 (111)[1-10] symmetric tilt boundary", "note": "At the boundary its lowest form is Al on Ni, Ta on Al and an empty site of Ni, which in r²SCAN is 2.66 eV under the lowest listed one with no antisite. For Ta in place of Ni, with one Ni vacancy, at the boundary: its lowest form has an atom on another element's site, and might come apart. Such forms weren't sought systematically, so other cells may have one that was missed. In r²SCAN, at the relaxations' settings, it lies 0.89 eV under the lowest relaxed form with none, from which its barriers would be that much lower. The relaxed hops of its routes don't pass that form, so its barriers assume equilibrium between the forms, and leaving it may take more. For Ta in place of Ni, with one Ni vacancy, at the boundary: its route along [1-10] passes a form with an atom on another element's site, and such routes weren't sought systematically. At the boundary a lone Ni vacancy's lowest route passes through antisites in r²SCAN. Those weren't sought systematically beside the guest, so the guest's barrier may be too high, and its values don't compare with that vacancy's.", "r²SCAN": 0.01, "PBEsol": 0.02, "RPBE": -0.08}, {"member": "Σ5 (310)[001] symmetric tilt boundary", "note": "At the boundary a lone Ni vacancy's lowest route passes through antisites in r²SCAN. Those weren't sought systematically beside the guest, so the guest's barrier may be too high, and its values don't compare with that vacancy's.", "r²SCAN": -0.57, "PBEsol": -0.48, "RPBE": -0.46}], "agreement": {"margin": 0.05, "all methods": {"on_each_member's_sign": {"agree": 2, "disagree": 0, "too_close_to_tell": 1}, "on_each_pair's_order": {"agree": 3, "disagree": 0}}, "PBEsol against r²SCAN": {"on_each_member's_sign": {"agree": 2, "disagree": 0, "too_close_to_tell": 1}, "on_each_pair's_order": {"agree": 3, "disagree": 0}, "mean_difference": 0.0433, "mean_absolute_difference_as_percent_of_the_mean_size": 19.4, "mean_absolute_difference_in_changes_between_members_as_percent_of_their_mean_size": 12.1}, "RPBE against r²SCAN": {"on_each_member's_sign": {"agree": 2, "disagree": 0, "too_close_to_tell": 1}, "on_each_pair's_order": {"agree": 3, "disagree": 0}, "mean_difference": 0.0233, "mean_absolute_difference_as_percent_of_the_mean_size": 37.3, "mean_absolute_difference_in_changes_between_members_as_percent_of_their_mean_size": 30.3}}}, {"quantity": "activation energy of that mover's dilute flux in the easiest direction less the perfect crystal's, in eV (with the segregation energy counted)", "methods_and_checks": ["r²SCAN forms and saddles in the DFT code, from a learned potential's search, with the other methods as single points on those structures, scaled to their own lattices. They're at 0 K, with one defect in a small periodic cell. Each migration barrier counts from the lowest state in its own cell, so a boundary that binds the mover can have a higher one than the crystal and still carry more. A migration barrier leaves out the cost of forming the defect. Antisites weren't sought beside a guest, while one of the host's own defects stands for any small group that was found with that atom less or more. Too few measurements could be compared to pass or fail our migration barriers in conducting compounds. The mean error of r²SCAN was 1.56 eV for 3 loosely measured activation energies of guests in films of TiN (205% of their size, with all of ours too high). Such measurements disagree widely, and a film may have open gaps between its grains. "], "members": [{"member": "Σ3 (112)[1-10] symmetric tilt boundary", "note": "For Ta in place of Ni, with one Ni vacancy, at the boundary: its route along [1-10] passes a form with an atom on another element's site, and such routes weren't sought systematically.", "r²SCAN": -0.88, "PBEsol": -0.79, "RPBE": -0.69}, {"member": "Σ3 (111)[1-10] symmetric tilt boundary", "note": "At the boundary its lowest form is Al on Ni, Ta on Al and an empty site of Ni, which in r²SCAN is 2.66 eV under the lowest listed one with no antisite. For Ta in place of Ni, with one Ni vacancy, at the boundary: its lowest form has an atom on another element's site, and might come apart. Such forms weren't sought systematically, so other cells may have one that was missed. In r²SCAN, at the relaxations' settings, it lies 0.89 eV under the lowest relaxed form with none, from which its barriers would be that much lower. The relaxed hops of its routes don't pass that form, so its barriers assume equilibrium between the forms, and leaving it may take more. For Ta in place of Ni, with one Ni vacancy, at the boundary: its route along [1-10] passes a form with an atom on another element's site, and such routes weren't sought systematically. At the boundary a lone Ni vacancy's lowest route passes through antisites in r²SCAN. Those weren't sought systematically beside the guest, so the guest's barrier may be too high, and its values don't compare with that vacancy's.", "r²SCAN": -1.67, "PBEsol": -1.48, "RPBE": -1.41}, {"member": "Σ5 (310)[001] symmetric tilt boundary", "note": "At the boundary a lone Ni vacancy's lowest route passes through antisites in r²SCAN. Those weren't sought systematically beside the guest, so the guest's barrier may be too high, and its values don't compare with that vacancy's.", "r²SCAN": -2.86, "PBEsol": -2.65, "RPBE": -2.31}], "agreement": {"margin": 0.05, "all methods": {"on_each_member's_sign": {"agree": 3, "disagree": 0}, "on_each_pair's_order": {"agree": 3, "disagree": 0}}, "PBEsol against r²SCAN": {"on_each_member's_sign": {"agree": 3, "disagree": 0}, "on_each_pair's_order": {"agree": 3, "disagree": 0}, "mean_difference": 0.163, "mean_absolute_difference_as_percent_of_the_mean_size": 9.1, "mean_absolute_difference_in_changes_between_members_as_percent_of_their_mean_size": 6.1}, "RPBE against r²SCAN": {"on_each_member's_sign": {"agree": 3, "disagree": 0}, "on_each_pair's_order": {"agree": 3, "disagree": 0}, "mean_difference": 0.333, "mean_absolute_difference_as_percent_of_the_mean_size": 18.5, "mean_absolute_difference_in_changes_between_members_as_percent_of_their_mean_size": 18.2}}}]}